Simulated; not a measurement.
{"series": "Pairs of F on a site of O with a defect on a site of Al in θ-Al2O3, at the charge 0", "what_changes": "the partner", "about": "These values are gathered from the members' own records, and the series may have further members that aren't given here. A pair of members is compared in the methods that have both. The methods disagree on it if two put it in opposite orders, each by more than any stated margin, and it's otherwise too close to tell if one is within that margin. Signs are counted likewise. A percentage is null where the mean size is within the margin. Agreement between methods doesn't show that they're right.", "quantities": [{"quantity": "the relaxation volume, in Å³", "methods_and_checks": ["Plane-wave PAW DFT, from supercells' stresses, with each method on its own lattice. Against measurements, and as a share of their mean size, HSE06 missed the volumes of 12 dopants in Si, Ge, GaAs and diamond by 20% on average, the pressure shifts of 16 levels in Si, Ge, GaAs and InP by 19%, and the traceless dipoles of 6 defects in Si and diamond by 26%, with every clear sign right. Most of those levels' shifts are largely the band's own. No other host was checked, and so no oxide or nitride."], "members": [{"member": "Hf on a site of Al", "HSE06": 13.5, "DD-r²SCAN": 13.2, "r²SCAN": 13.2}, {"member": "Mg on a site of Al", "HSE06": 5.7, "DD-r²SCAN": 5.3, "r²SCAN": 5.4, "HSEsol": 5.4}, {"member": "a vacancy of Al", "HSE06": -1.2, "DD-r²SCAN": -1.4, "r²SCAN": -2.1}], "agreement": {"margin": 0.7, "all methods": {"on_each_member's_sign": {"agree": 3, "disagree": 0}, "on_each_pair's_order": {"agree": 3, "disagree": 0}}, "DD-r²SCAN against HSE06": {"on_each_member's_sign": {"agree": 3, "disagree": 0}, "on_each_pair's_order": {"agree": 3, "disagree": 0}, "mean_difference": -0.3, "mean_absolute_difference_as_percent_of_the_mean_size": 4.4, "mean_absolute_difference_in_changes_between_members_as_percent_of_their_mean_size": 1.4}, "r²SCAN against HSE06": {"on_each_member's_sign": {"agree": 3, "disagree": 0}, "on_each_pair's_order": {"agree": 3, "disagree": 0}, "mean_difference": -0.5, "mean_absolute_difference_as_percent_of_the_mean_size": 7.4, "mean_absolute_difference_in_changes_between_members_as_percent_of_their_mean_size": 4.1}}}]}